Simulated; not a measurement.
{"material": "P-1 HfZrO₄(101) [baddeleyite (-101)] on C2/m MgV₂O₆(001)", "family": "junctions of semiconductors and insulators", "design": {"substrate": "MgV2O6", "film": "HfZrO4", "fit": 1}, "method": "One abrupt interface between two stoichiometric slabs in vacuum, at 0 K, with the film strained to the substrate. Indices are on the axes of each space group's standard setting. Each crystal was relaxed beforehand in r²SCAN+rVV10 in VASP. The learned potential PET-MAD ranked its faces and endings, and with D3 chose the arrangement, and but for magnetic metals and some other magnets set the film's thinning and inner displacements and each slab's far face, which DFT holds as they are. r²SCAN+rVV10 in our DFT code (PAW, 480 eV, dipole correction) relaxed up to 6 Å on each side of the interface, and the same atoms of each slab alone, for up to three pairs of endings. The values are those of the pair with the highest work of separation less the cost of its two cuts, which is the potential's less what the bare slabs gain in DFT. Band edges are those of the unstrained bulk crystals in HSE06, plus any spin–orbit shift from r²SCAN in VASP, lined up by the atoms' potentials in each slab's middle, and followed to the interface along any field there.", "check_against_measurements": {"summary": "The valence offsets were compared with published measurements on 103 pairs, whatever face was measured, and the conduction offsets on 40, many of them derived from measured gaps. They were 0.91 and 0.93 eV off (root mean square). Half of the valence offsets were within 0.38 eV, but 19 missed by over 1 eV, and the worst by 3.9 eV. Sorted afterwards, those with a face that is said to be made neutral by a partly filled plane, or with a warning of a field, did no better than predicting no change, and those with a gap of over 6 eV were about 1.2 eV off. The work and the dipole are unchecked. About a fifth of the library was added after this comparison: most of its magnets, ordered alloys and semimetals, every crystal of over 24 atoms, and those with Pr, Nd or a noble gas.", "properties": {"valence offset": {"bar": "missed, with a mean error in a change of 0.92 eV, against a bar of 0.35 and 1.76 for predicting no change", "least_change_taken_as_resolved": "0.95 eV"}, "conduction offset": {"bar": "missed, with a mean error in a change of 0.70 eV, against a bar of 0.35 and 1.42 for predicting no change", "least_change_taken_as_resolved": "0.95 eV"}}}, "known_limit": "Our DFT code often warns that a k-mesh, which is shifted off Γ, lacks the crystal's symmetry. For 107 bulk crystals with that warning, the HSE06 gaps were within 0.1 eV of VASP's. Its effect on the slabs is untested.", "warnings": ["Under this face, HfZrO₄'s ordered cell has planes with unlike shares of Hf and Zr, where a random alloy's are alike. So its bare levels and the values belong to this ordering and ending, and needn't be the alloy's.", "HfZrO₄ is a small ordered cell, which stands for a crystal whose mixed atoms are usually disordered. Its gap and band edges may differ from a random one's by a few tenths of an eV.", "Nothing tests how far the two crystals would react in time, or whether this interface could be grown. Other faces, endings or oxygen contents can give very different values."], "caution": "Some of these results are doubtful; see the notes after them.", "substrate": {"formula": "MgV2O6", "space_group": "C2/m", "lattice_lengths_A": [9.242, 3.469, 6.634], "face": "(001)", "cells_in_the_ending": 1, "outer_planes_before_relaxing": "O, V at 0.5 Å, O at 0.9 Å, O at 2.0 Å", "on_the_relaxed_bare_face": "each element's outermost atom lies at a depth of 0.0 Å for O, 0.6 Å for V and 2.8 Å for Mg", "hse06_gap_eV": 3.98, "r2scan_rvv10_gap_without_spin_orbit_coupling_eV": 2.85, "spin_orbit_coupling_included": false, "bare_ionisation_energy_eV": 8.02, "bare_electron_affinity_eV": 4.04}, "film": {"formula": "HfZrO4", "space_group": "P-1", "lattice_lengths_A": [5.118, 5.194, 5.295], "face": "(101)", "cells_in_the_ending": 1, "outer_planes_before_relaxing": "O, HfO at 0.7 Å, HfO at 1.1 Å, O₂ at 1.9 Å (the cut goes through a plane of O₂, and leaves it partly filled, with O)", "on_the_relaxed_bare_face": "each element's outermost atom lies at a depth of 0.0 Å for O, 0.9 Å for Hf and 2.7 Å for Zr", "note": "The lattice lengths are the unstrained crystal's, and the bare levels the strained film's.", "hse06_gap_eV": 5.37, "r2scan_rvv10_gap_without_spin_orbit_coupling_eV": 4.29, "spin_orbit_coupling_included": true, "bare_ionisation_energy_eV": 7.56, "bare_electron_affinity_eV": 2.19}, "fit": "2 cells of HfZrO₄(101) on 4 of MgV₂O₆(001), with [010] along [110], in 64.1 Å² and 228 atoms; the film is strained by −3.6% and −5.0% in the plane and +5.4% along its normal", "values": {"valence_offset_eV": 0.27, "conduction_offset_eV": 1.65, "work_of_separation_J_per_m2": 1.43, "shortest_distance_across_A": 1.86, "interface_dipole_eV": -0.19, "alignment": "staggered (type II), with the lower conduction edge in MgV₂O₆ and the higher valence edge in HfZrO₄"}, "standard_errors": {"valence_offset_eV": 0.11, "conduction_offset_eV": 0.11, "interface_dipole_eV": 0.02, "shortest_distance_across_A": 0.03}, "definitions": {"valence_offset_eV": "The film's valence edge less the substrate's.", "conduction_offset_eV": "The film's conduction edge less the substrate's.", "work_of_separation_J_per_m2": "The energy to part the interface into two relaxed slabs, with the film still strained.", "shortest_distance_across_A": "The shortest distance between an atom of the substrate and one of the film.", "interface_dipole_eV": "How far joining raises the film's levels against the substrate's, from where a common vacuum level puts them.", "standard_errors": "Rough allowances for tied endings, a field in a slab, charge in r²SCAN's bands or a semimetal's gap on the k-mesh. They aren't statistical, and leave out the method's own error."}, "search": ["the learned potential PET-MAD, with D3's dispersion, relaxed 32 placings of 2 pairs of endings, and has a work of separation of 1.44 J/m² for this one", "MgV₂O₆ ends, before relaxing and in one cell of its face, in O, V at 0.5 Å, O at 0.9 Å, O at 2.0 Å", "HfZrO₄ ends, before relaxing and in one cell of its face, in O, HfO at 0.7 Å, HfO at 1.1 Å, O₂ at 1.9 Å (the cut goes through a plane of O₂, and leaves it partly filled, with O)", "HfZrO₄'s indices are on its ordered cell's axes, and its (101) is the (-101) face of its parent baddeleyite"], "other_endings": ["in the same DFT with HfZrO₄ ending in O, ZrO at 0.7 Å, ZrO at 1.1 Å, O₂ at 1.9 Å (the cut goes through a plane of O₂, and leaves it partly filled, with O), which ranks 0.00 J/m² behind: valence offset +0.49 eV, conduction offset +1.87 eV, dipole −0.16 eV and work of separation 1.43 J/m², with a bare ionisation energy of 7.37 eV for HfZrO₄ and O–V nearest across (its joined cell's furthest atom, of O, moved 1.54 Å; less sure, for a rearranged joined cell)", "another pair of endings ties with the first, in this ranking or in the potential's alone, so its values could have come first"], "bonding": "shortest distance across 1.86 Å (O–V, the film's atom first); contacts within 1.17 times their covalent radii and 0.7 Å of both atoms' shortest: O–V 4.7 per nm² at 1.86–2.32 Å, Hf–O 6.2 per nm² at 2.08–2.27 Å", "structure": {"cell_A": [[-1.734, 4.621, 0.0], [-12.141, -4.621, 0.0], [0.0, 0.0, 53.76]], "symbols": "O V O O Mg O O V O O V O O Mg O O V O O V O O Mg O O V O O V O O Mg O O V O O V O O Mg O O V O O V O O Mg O O V O O V O O Mg O O V O O V O O Mg O O V O O V O O Mg O O V O O V O O Mg O O V O O V O O Mg O O V O O V O O Mg O O V O O Zr O O Zr O O Hf O O Hf O O Zr O O Zr O O Hf O O Hf O O Zr O O Zr O O Hf O O Hf O O Zr O O Zr O O Hf O O Hf O O Zr O O Zr O O Hf O O Hf O O Zr O O Zr O O Hf O O Hf O O Zr O O Zr O O Hf O O Hf O O Zr O O Zr O O Hf O O Hf O O Zr O O Zr O O Hf O O Hf O O Zr O O Zr O O Hf O O Hf O", "substrate_atoms": 108, "positions_from_the_learned_potential_A": [[-8.67, 1.05, 7.1], [-6.93, 1.29, 7.74], [-5.2, -1.78, 8.22], [-6.93, 0.37, 9.14], [-5.21, -0.68, 9.9], [-6.94, -1.82, 10.61], [-8.67, 0.35, 11.65], [-8.67, 1.97, 12.05], [-6.94, 2.22, 12.6], [-6.94, -0.96, 13.35], [-5.2, -0.69, 13.88], [-8.67, 0.94, 14.28], [-5.2, -1.52, 15.34], [-8.67, 1.96, 16.01], [-6.94, 0.83, 16.69], [-6.94, -1.63, 17.75], [-6.94, -0.0, 18.14], [-8.67, 0.26, 18.68], [-6.94, 1.7, 19.42], [-8.68, 1.97, 19.97], [-6.9, -1.03, 20.37], [-8.64, 1.18, 21.45], [-10.31, 0.07, 22.27], [-5.16, -1.03, 23.14], [-7.16, 1.28, 24.41], [-5.23, -1.69, 24.67], [-6.89, -1.25, 25.15], [-5.2, 1.05, 7.1], [-3.47, 1.29, 7.74], [-3.46, 2.84, 8.22], [-3.47, 0.37, 9.14], [-3.47, 3.94, 9.9], [-5.2, 2.8, 10.61], [-5.2, 0.35, 11.65], [-5.2, 1.97, 12.05], [-3.47, 2.22, 12.6], [-3.47, -0.96, 13.35], [-3.47, 3.93, 13.88], [-5.2, 0.94, 14.28], [-3.47, 3.1, 15.34], [-5.2, 1.96, 16.01], [-3.47, 0.83, 16.69], [-5.2, 2.99, 17.75], [-3.47, -0.0, 18.14], [-5.2, 0.26, 18.68], [-3.47, 1.7, 19.42], [-5.2, 1.93, 19.94], [-3.48, -1.07, 20.36], [-5.21, 1.1, 21.41], [-6.82, 0.07, 22.09], [-3.51, 3.6, 22.98], [-3.64, 1.08, 23.61], [-3.46, 2.52, 24.3], [-5.07, 2.97, 25.14], [-1.73, 1.05, 7.1], [-12.14, -3.34, 7.74], [-12.14, -1.78, 8.22], [-12.14, -4.25, 9.14], [-12.14, -0.68, 9.9], [-1.73, 2.8, 10.61], [-1.73, 0.35, 11.65], [-1.73, 1.97, 12.05], [-12.14, -2.4, 12.6], [-1.73, 3.66, 13.35], [-12.14, -0.69, 13.88], [-1.73, 0.94, 14.28], [-12.14, -1.52, 15.34], [-1.73, 1.96, 16.01], [-12.14, -3.79, 16.69], [-1.73, 2.99, 17.75], [-1.73, 4.62, 18.14], [-1.73, 0.26, 18.68], [-12.14, -2.92, 19.42], [-1.73, 1.97, 19.92], [-1.85, 3.6, 20.25], [-1.81, 1.11, 21.36], [-3.43, -0.08, 22.07], [-12.52, -1.39, 22.29], [-12.02, -3.63, 23.67], [-12.15, -2.0, 23.76], [-1.53, 3.03, 24.68], [-10.41, -3.57, 7.1], [-10.4, 1.29, 7.74], [-8.67, -1.78, 8.22], [-10.4, 0.37, 9.14], [-8.68, -0.68, 9.9], [-10.41, -1.82, 10.61], [-12.14, 0.35, 11.65], [-10.4, -2.65, 12.05], [-8.67, -2.4, 12.6], [-10.41, -0.96, 13.35], [-8.67, -0.69, 13.88], [-10.41, -3.69, 14.28], [-8.67, -1.52, 15.34], [-10.41, -2.66, 16.01], [-10.41, 0.83, 16.69], [-10.41, -1.63, 17.75], [-10.41, -0.0, 18.14], [-12.14, 0.26, 18.68], [-8.67, -2.92, 19.42], [-10.39, -2.67, 20.03], [-10.34, -1.07, 20.5], [-10.29, -3.53, 21.45], [-0.18, -0.07, 22.02], [-8.3, -0.92, 22.9], [-8.65, -3.28, 24.11], [-8.74, -1.66, 24.32], [-10.55, -1.3, 23.95], [-5.94, -1.83, 46.66], [-1.63, 0.27, 45.74], [-4.72, 3.24, 45.76], [-3.62, 0.99, 45.54], [-4.87, -0.69, 45.37], [-6.95, -0.29, 44.97], [-2.74, 3.82, 44.24], [-4.18, 2.28, 43.97], [-6.34, 2.6, 43.78], [-5.07, 0.45, 43.37], [-7.18, 0.72, 43.22], [-2.54, 1.59, 42.87], [-4.46, 3.51, 42.27], [-4.7, -1.0, 41.76], [-7.86, 1.99, 41.61], [-6.63, -0.17, 41.32], [-1.97, 0.49, 41.2], [-3.95, 0.54, 40.64], [-5.83, 2.47, 40.18], [-7.31, 1.11, 39.68], [-3.39, 3.68, 39.53], [-2.09, 1.55, 39.22], [-4.24, 1.81, 39.07], [-5.72, 0.45, 38.58], [-7.6, 2.38, 38.12], [-1.79, 0.09, 37.58], [-4.96, 3.08, 37.43], [-3.67, 0.94, 37.14], [-5.11, -0.69, 36.99], [-7.1, -0.67, 36.45], [-2.91, 3.57, 35.99], [-4.39, 2.2, 35.5], [-6.54, 2.46, 35.35], [-5.24, 0.34, 35.04], [-7.4, 0.6, 34.89], [-2.8, 1.55, 34.39], [-4.69, 3.48, 33.93], [-4.94, -1.13, 33.39], [-8.11, 1.86, 33.25], [-6.83, -0.27, 32.96], [-2.19, 0.4, 32.81], [-4.18, 0.42, 32.27], [-6.07, 2.35, 31.81], [-7.53, 0.98, 31.3], [-3.6, 3.58, 31.15], [-2.34, 1.44, 30.89], [-4.48, 1.7, 30.7], [-5.92, 0.3, 30.23], [-7.8, 2.19, 29.64], [-2.03, 0.02, 29.24], [-5.18, 3.01, 29.07], [-3.91, 0.9, 28.77], [-5.32, -0.78, 28.56], [-1.31, 1.69, 28.26], [-3.29, 3.73, 27.47], [-4.67, 2.14, 27.12], [-6.77, 2.36, 26.94], [-5.4, 0.27, 26.74], [-7.5, 0.43, 26.47], [-3.03, 1.72, 26.02], [-12.01, -4.14, 46.66], [-7.7, -2.04, 45.74], [-10.79, 0.93, 45.76], [-9.69, -1.32, 45.54], [-10.94, -3.0, 45.37], [-0.88, 2.02, 44.97], [-8.81, 1.51, 44.24], [-10.25, -0.03, 43.97], [-12.41, 0.29, 43.78], [-11.14, -1.86, 43.37], [-13.25, -1.59, 43.22], [-8.61, -0.72, 42.87], [-10.53, 1.2, 42.27], [-10.77, -3.31, 41.76], [-1.79, 4.3, 41.61], [-12.7, -2.48, 41.32], [-8.04, -1.82, 41.2], [-10.02, -1.77, 40.64], [-11.9, 0.16, 40.18], [-13.38, -1.2, 39.68], [-9.46, 1.37, 39.53], [-8.16, -0.76, 39.22], [-10.31, -0.5, 39.07], [-11.79, -1.86, 38.58], [-13.67, 0.07, 38.12], [-7.86, -2.22, 37.58], [-11.03, 0.77, 37.43], [-9.74, -1.37, 37.14], [-11.18, -3.0, 36.99], [-1.03, 1.64, 36.45], [-8.98, 1.26, 35.99], [-10.46, -0.11, 35.5], [-12.61, 0.15, 35.35], [-11.31, -1.97, 35.04], [-1.33, 2.91, 34.89], [-8.87, -0.76, 34.39], [-10.76, 1.17, 33.93], [-11.01, -3.44, 33.39], [-2.04, 4.18, 33.25], [-12.9, -2.59, 32.96], [-8.26, -1.91, 32.81], [-10.25, -1.89, 32.27], [-12.14, 0.04, 31.81], [-1.45, 3.3, 31.29], [-9.65, 1.26, 31.16], [-8.39, -0.89, 30.84], [-10.53, -0.62, 30.71], [-11.97, -2.01, 30.25], [-1.74, 4.48, 29.63], [-8.03, -2.35, 29.16], [-11.19, 0.68, 29.1], [-9.96, -1.47, 28.74], [-11.39, -3.13, 28.56], [-7.36, -0.69, 28.13], [-9.28, 1.24, 27.4], [-10.67, -0.29, 27.2], [-12.66, 0.15, 27.01], [-11.59, -2.06, 26.75], [-1.52, 2.97, 26.75], [-9.14, -0.79, 25.92]], "relaxed_positions_A": [[-8.67, 1.05, 7.1], [-6.93, 1.29, 7.74], [-5.2, -1.78, 8.22], [-6.93, 0.37, 9.14], [-5.21, -0.68, 9.9], [-6.94, -1.82, 10.61], [-8.67, 0.35, 11.65], [-8.67, 1.97, 12.05], [-6.94, 2.22, 12.6], [-6.94, -0.96, 13.35], [-5.2, -0.69, 13.88], [-8.67, 0.94, 14.28], [-5.2, -1.52, 15.34], [-8.67, 1.96, 16.01], [-6.94, 0.83, 16.69], [-6.94, -1.63, 17.75], [-6.94, -0.0, 18.14], [-8.67, 0.26, 18.68], [-6.94, 1.7, 19.42], [-8.68, 1.97, 19.98], [-6.91, -1.03, 20.37], [-8.65, 1.19, 21.46], [-10.3, 0.07, 22.28], [-5.16, -1.04, 23.13], [-7.15, 1.28, 24.41], [-5.24, -1.7, 24.67], [-6.9, -1.26, 25.14], [-5.2, 1.05, 7.1], [-3.47, 1.29, 7.74], [-3.46, 2.84, 8.22], [-3.47, 0.37, 9.14], [-3.47, 3.94, 9.9], [-5.2, 2.8, 10.61], [-5.2, 0.35, 11.65], [-5.2, 1.97, 12.05], [-3.47, 2.22, 12.6], [-3.47, -0.96, 13.35], [-3.47, 3.93, 13.88], [-5.2, 0.94, 14.28], [-3.47, 3.1, 15.34], [-5.2, 1.96, 16.01], [-3.47, 0.83, 16.69], [-5.2, 2.99, 17.75], [-3.47, -0.0, 18.14], [-5.2, 0.26, 18.68], [-3.47, 1.7, 19.42], [-5.2, 1.94, 19.95], [-3.49, -1.07, 20.36], [-5.22, 1.11, 21.41], [-6.8, 0.07, 22.11], [-3.5, 3.59, 22.98], [-3.65, 1.06, 23.62], [-3.47, 2.5, 24.3], [-5.08, 2.95, 25.12], [-1.73, 1.05, 7.1], [-12.14, -3.34, 7.74], [-12.14, -1.78, 8.22], [-12.14, -4.25, 9.14], [-12.14, -0.68, 9.9], [-1.73, 2.8, 10.61], [-1.73, 0.35, 11.65], [-1.73, 1.97, 12.05], [-12.14, -2.4, 12.6], [-1.73, 3.66, 13.35], [-12.14, -0.69, 13.88], [-1.73, 0.94, 14.28], [-12.14, -1.52, 15.34], [-1.73, 1.96, 16.01], [-12.14, -3.79, 16.69], [-1.73, 2.99, 17.75], [-1.73, 4.62, 18.14], [-1.73, 0.26, 18.68], [-12.14, -2.92, 19.42], [-1.73, 1.97, 19.92], [-1.83, 3.6, 20.25], [-1.81, 1.11, 21.36], [-3.42, -0.1, 22.08], [-12.52, -1.4, 22.29], [-12.02, -3.64, 23.66], [-12.16, -2.02, 23.76], [-1.53, 3.03, 24.67], [-10.41, -3.57, 7.1], [-10.4, 1.29, 7.74], [-8.67, -1.78, 8.22], [-10.4, 0.37, 9.14], [-8.68, -0.68, 9.9], [-10.41, -1.82, 10.61], [-12.14, 0.35, 11.65], [-10.4, -2.65, 12.05], [-8.67, -2.4, 12.6], [-10.41, -0.96, 13.35], [-8.67, -0.69, 13.88], [-10.41, -3.69, 14.28], [-8.67, -1.52, 15.34], [-10.41, -2.66, 16.01], [-10.41, 0.83, 16.69], [-10.41, -1.63, 17.75], [-10.41, -0.0, 18.14], [-12.14, 0.26, 18.68], [-8.67, -2.92, 19.42], [-10.39, -2.67, 20.03], [-10.35, -1.07, 20.5], [-10.29, -3.54, 21.45], [-0.19, -0.09, 22.02], [-8.31, -0.91, 22.89], [-8.64, -3.28, 24.11], [-8.75, -1.66, 24.31], [-10.56, -1.31, 23.95], [-5.94, -1.83, 46.65], [-1.63, 0.27, 45.73], [-4.72, 3.24, 45.75], [-3.62, 0.99, 45.53], [-4.87, -0.68, 45.36], [-6.95, -0.29, 44.96], [-2.74, 3.82, 44.23], [-4.18, 2.28, 43.96], [-6.34, 2.6, 43.77], [-5.07, 0.45, 43.36], [-7.18, 0.72, 43.21], [-2.54, 1.6, 42.86], [-4.46, 3.51, 42.26], [-4.7, -1.0, 41.75], [-7.86, 1.99, 41.6], [-6.63, -0.17, 41.31], [-1.97, 0.5, 41.19], [-3.95, 0.54, 40.63], [-5.83, 2.47, 40.16], [-7.31, 1.11, 39.67], [-3.39, 3.68, 39.52], [-2.09, 1.55, 39.21], [-4.24, 1.82, 39.06], [-5.72, 0.45, 38.57], [-7.6, 2.38, 38.1], [-1.79, 0.09, 37.57], [-4.96, 3.08, 37.42], [-3.67, 0.94, 37.13], [-5.11, -0.69, 36.98], [-7.1, -0.67, 36.44], [-2.92, 3.57, 35.98], [-4.39, 2.21, 35.49], [-6.54, 2.47, 35.34], [-5.24, 0.34, 35.03], [-7.4, 0.6, 34.88], [-2.8, 1.55, 34.38], [-4.69, 3.48, 33.92], [-4.94, -1.12, 33.38], [-8.11, 1.87, 33.24], [-6.83, -0.27, 32.95], [-2.19, 0.41, 32.8], [-4.18, 0.43, 32.26], [-6.07, 2.36, 31.8], [-7.53, 0.98, 31.29], [-3.6, 3.58, 31.14], [-2.34, 1.44, 30.87], [-4.48, 1.7, 30.7], [-5.92, 0.3, 30.22], [-7.8, 2.18, 29.62], [-2.03, 0.02, 29.23], [-5.19, 3.01, 29.06], [-3.91, 0.9, 28.75], [-5.33, -0.78, 28.56], [-1.32, 1.69, 28.26], [-3.3, 3.73, 27.45], [-4.67, 2.13, 27.12], [-6.77, 2.37, 26.92], [-5.41, 0.27, 26.72], [-7.51, 0.43, 26.48], [-3.02, 1.72, 26.02], [-12.01, -4.14, 46.65], [-7.7, -2.04, 45.73], [-10.79, 0.93, 45.75], [-9.69, -1.32, 45.53], [-10.94, -2.99, 45.36], [-0.88, 2.02, 44.96], [-8.81, 1.51, 44.23], [-10.25, -0.03, 43.96], [-12.41, 0.29, 43.77], [-11.14, -1.86, 43.36], [-13.25, -1.59, 43.21], [-8.61, -0.71, 42.86], [-10.53, 1.2, 42.26], [-10.77, -3.31, 41.75], [-1.79, 4.3, 41.6], [-12.7, -2.48, 41.31], [-8.04, -1.81, 41.19], [-10.02, -1.77, 40.63], [-11.9, 0.16, 40.16], [-13.38, -1.2, 39.67], [-9.46, 1.37, 39.52], [-8.16, -0.76, 39.21], [-10.31, -0.5, 39.06], [-11.79, -1.86, 38.57], [-13.67, 0.07, 38.1], [-7.86, -2.22, 37.57], [-11.03, 0.77, 37.42], [-9.74, -1.37, 37.13], [-11.18, -3.0, 36.98], [-1.03, 1.64, 36.44], [-8.99, 1.26, 35.98], [-10.46, -0.1, 35.49], [-12.61, 0.16, 35.34], [-11.31, -1.97, 35.03], [-1.33, 2.91, 34.88], [-8.87, -0.76, 34.38], [-10.76, 1.17, 33.92], [-11.01, -3.43, 33.38], [-2.04, 4.18, 33.24], [-12.9, -2.58, 32.95], [-8.26, -1.9, 32.8], [-10.26, -1.88, 32.26], [-12.14, 0.05, 31.8], [-1.45, 3.3, 31.28], [-9.65, 1.26, 31.15], [-8.39, -0.89, 30.83], [-10.53, -0.62, 30.7], [-11.97, -2.01, 30.24], [-1.74, 4.47, 29.6], [-8.04, -2.35, 29.16], [-11.19, 0.69, 29.09], [-9.97, -1.47, 28.73], [-11.4, -3.12, 28.56], [-7.37, -0.69, 28.13], [-9.28, 1.24, 27.39], [-10.68, -0.28, 27.2], [-12.66, 0.16, 27.0], [-11.6, -2.05, 26.74], [-1.52, 2.98, 26.75], [-9.14, -0.79, 25.91]], "largest_force_eV_per_A": 0.078}, "notes_on_the_results": {"warnings": ["In the slab of HfZrO₄, the elements' potentials have shifted from the bulk's by amounts that differ by 0.37 eV, and their mean places its edges.", "HfZrO₄'s bare levels, and so the dipole, are those of its partly filled plane, and may be far from a real surface's. So may the line-up, where the crystals hardly bond."]}, "run_times": ["structure search with the learned potential PET-MAD and D3 (228 atoms): 545 s on 16 vCPUs (AMD EPYC).", "r²SCAN+rVV10 potentials and edges of a bulk crystal in our DFT code, 2 runs (9 to 12 atoms): 6 s each on 16 vCPUs (AMD EPYC).", "HSE06 band edges of a bulk crystal in our DFT code, 2 runs (9 to 12 atoms): 9 to 11 s each on 16 vCPUs (AMD EPYC, Intel Xeon).", "r²SCAN+rVV10 relaxation of a slab in our DFT code, 5 runs (108 to 228 atoms): 82 to 2,485 s each on 16 vCPUs (AMD EPYC, Intel Xeon).", "r²SCAN+rVV10 single point of a slab in our DFT code, 5 runs (108 to 228 atoms): 33 to 422 s each on 16 vCPUs (AMD EPYC, Intel Xeon)."]}